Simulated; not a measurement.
{"series": "Diffusion of the Ni interstitial along interfaces of NiAl (CsCl type)", "what_changes": "the liner or cap", "about": "These values are gathered from the members' own records, and the series may have further members that aren't given here. A pair of members is compared in the methods that have both. The methods disagree on it if two put it in opposite orders, each by more than any stated margin, and it's otherwise too close to tell if one is within that margin. Signs are counted likewise. A percentage is null where the mean size is within the margin. Agreement between methods doesn't show that they're right.", "quantities": [{"quantity": "migration barrier in the easiest direction, in eV", "methods_and_checks": ["r²SCAN forms and saddles in the DFT code, from a learned potential's search, with the other methods as single points on those structures, scaled to their own lattices. They're at 0 K, with one defect in a small periodic cell. Each migration barrier counts from the lowest state in its own cell, so an interface that binds the mover can have a higher one than the crystal and still carry more. A migration barrier leaves out the cost of forming the defect. Antisites weren't sought beside a guest, while one of the host's own defects stands for any small group that was found with that atom less or more. Guests weren't tried inside the liner or cap. This sort missed its lab check, of activation energies along wires' interfaces. Differences between liners or caps were off by 0.39 eV, or 128% of their measured size. Real liners and caps are often amorphous, and ours are crystals."], "members": [{"member": "coincidence interface of NiAl(110) with N-terminated wurtzite AlN(000-1)", "note": "For the Ni interstitial, at the interface: its highest hop along [1-10] moves 4 atoms at once, by 6.3 Å in all, in a cell only 8.1 Å wide, so its barrier may depend on that width. The clean interface already has Ni on a site of the crystal's Al (2.8 Å from the plane). Sites here are named by their atoms in the clean cell. So a guest or vacancy in such an atom's place is really on the other sublattice, and its binding includes that antisite's removal, while the other element in its place restores the crystal's order.", "r²SCAN": 1.37, "PBEsol": 1.45, "RPBE": 1.13}, {"member": "coincidence interface of NiAl(110) with O-terminated α-quartz SiO2(0001)", "note": "For the Ni interstitial, at the interface: the host can rebuild around it into a structure that is 0.36 eV lower in r²SCAN, at the relaxations' settings. That was set aside, so its forms here are only metastable, and a route through rebuilt ones might have a lower top. The clean interface already has Ni on sites of the crystal's Al (1.3 to 1.6 Å from the plane). Sites here are named by their atoms in the clean cell. So a guest or vacancy in such an atom's place is really on the other sublattice, and its binding includes that antisite's removal, while the other element in its place restores the crystal's order.", "r²SCAN": 1.78, "PBEsol": 2.07, "RPBE": 1.81}, {"member": "coincidence interface of NiAl(110) with Ru(0001)", "note": "For the Ni interstitial, at the interface: at its highest point along [001] the two sides have sheared by 0.4 Å, which one defect couldn't do to a wide interface, so that barrier may depend on the cell's width. For the Ni interstitial, at the interface: its route along [001] passes a form with an atom on another element's site, and such routes weren't sought systematically.", "r²SCAN": 1.13, "PBEsol": 1.1, "RPBE": 1.0}, {"member": "coincidence interface of NiAl(110) with Ta-terminated WC-type TaN(0001)", "r²SCAN": 1.41, "PBEsol": 1.42, "RPBE": 1.31}, {"member": "coincidence interface of NiAl(110) with bcc Ta(110)", "note": "For the Ni interstitial, at the interface: in this narrow cell it can travel through its periodic image, by a closed row of displaced atoms or by leaving a part of itself behind, which is no lone defect's route. Such forms, and the hops whose proposed paths do so, were set aside. ", "r²SCAN": 0.48, "PBEsol": 0.4, "RPBE": 0.42}], "agreement": {"margin": 0.05, "all methods": {"on_each_member's_sign": {"agree": 5, "disagree": 0}, "on_each_pair's_order": {"agree": 9, "disagree": 0, "too_close_to_tell": 1}}, "PBEsol against r²SCAN": {"on_each_member's_sign": {"agree": 5, "disagree": 0}, "on_each_pair's_order": {"agree": 9, "disagree": 0, "too_close_to_tell": 1}, "mean_difference": 0.054, "mean_absolute_difference_as_percent_of_the_mean_size": 7.9, "mean_absolute_difference_in_changes_between_members_as_percent_of_their_mean_size": 29.5}, "RPBE against r²SCAN": {"on_each_member's_sign": {"agree": 5, "disagree": 0}, "on_each_pair's_order": {"agree": 9, "disagree": 0, "too_close_to_tell": 1}, "mean_difference": -0.1, "mean_absolute_difference_as_percent_of_the_mean_size": 9.1, "mean_absolute_difference_in_changes_between_members_as_percent_of_their_mean_size": 21.2}}}, {"quantity": "segregation energy of the lowest state, in eV (negative where it's bound)", "methods_and_checks": ["r²SCAN forms and saddles in the DFT code, from a learned potential's search, with the other methods as single points on those structures, scaled to their own lattices. They're at 0 K, with one defect in a small periodic cell. Each migration barrier counts from the lowest state in its own cell, so an interface that binds the mover can have a higher one than the crystal and still carry more. A migration barrier leaves out the cost of forming the defect. Antisites weren't sought beside a guest, while one of the host's own defects stands for any small group that was found with that atom less or more. Guests weren't tried inside the liner or cap. This sort missed its lab check, of activation energies along wires' interfaces. Differences between liners or caps were off by 0.39 eV, or 128% of their measured size. Real liners and caps are often amorphous, and ours are crystals."], "members": [{"member": "coincidence interface of NiAl(110) with N-terminated wurtzite AlN(000-1)", "note": "For the Ni interstitial, at the interface: its highest hop along [1-10] moves 4 atoms at once, by 6.3 Å in all, in a cell only 8.1 Å wide, so its barrier may depend on that width. The clean interface already has Ni on a site of the crystal's Al (2.8 Å from the plane). Sites here are named by their atoms in the clean cell. So a guest or vacancy in such an atom's place is really on the other sublattice, and its binding includes that antisite's removal, while the other element in its place restores the crystal's order.", "r²SCAN": -3.43, "PBEsol": -3.42, "RPBE": -3.04}, {"member": "coincidence interface of NiAl(110) with O-terminated α-quartz SiO2(0001)", "note": "For the Ni interstitial, at the interface: the host can rebuild around it into a structure that is 0.36 eV lower in r²SCAN, at the relaxations' settings. That was set aside, so its forms here are only metastable, and a route through rebuilt ones might have a lower top. The clean interface already has Ni on sites of the crystal's Al (1.3 to 1.6 Å from the plane). Sites here are named by their atoms in the clean cell. So a guest or vacancy in such an atom's place is really on the other sublattice, and its binding includes that antisite's removal, while the other element in its place restores the crystal's order.", "r²SCAN": -3.82, "PBEsol": -3.58, "RPBE": -3.44}, {"member": "coincidence interface of NiAl(110) with Ru(0001)", "note": "For the Ni interstitial, at the interface: at its highest point along [001] the two sides have sheared by 0.4 Å, which one defect couldn't do to a wide interface, so that barrier may depend on the cell's width. For the Ni interstitial, at the interface: its route along [001] passes a form with an atom on another element's site, and such routes weren't sought systematically.", "r²SCAN": -2.03, "PBEsol": -1.98, "RPBE": -1.83}, {"member": "coincidence interface of NiAl(110) with Ta-terminated WC-type TaN(0001)", "r²SCAN": -2.7, "PBEsol": -2.72, "RPBE": -2.54}, {"member": "coincidence interface of NiAl(110) with bcc Ta(110)", "note": "For the Ni interstitial, at the interface: in this narrow cell it can travel through its periodic image, by a closed row of displaced atoms or by leaving a part of itself behind, which is no lone defect's route. Such forms, and the hops whose proposed paths do so, were set aside. ", "r²SCAN": -3.14, "PBEsol": -3.15, "RPBE": -2.9}], "agreement": {"margin": 0.05, "all methods": {"on_each_member's_sign": {"agree": 5, "disagree": 0}, "on_each_pair's_order": {"agree": 10, "disagree": 0}}, "PBEsol against r²SCAN": {"on_each_member's_sign": {"agree": 5, "disagree": 0}, "on_each_pair's_order": {"agree": 10, "disagree": 0}, "mean_difference": 0.054, "mean_absolute_difference_as_percent_of_the_mean_size": 2.2, "mean_absolute_difference_in_changes_between_members_as_percent_of_their_mean_size": 13.5}, "RPBE against r²SCAN": {"on_each_member's_sign": {"agree": 5, "disagree": 0}, "on_each_pair's_order": {"agree": 10, "disagree": 0}, "mean_difference": 0.274, "mean_absolute_difference_as_percent_of_the_mean_size": 9.1, "mean_absolute_difference_in_changes_between_members_as_percent_of_their_mean_size": 14.8}}}, {"quantity": "migration barrier in the easiest direction less the perfect crystal's, in eV", "methods_and_checks": ["r²SCAN forms and saddles in the DFT code, from a learned potential's search, with the other methods as single points on those structures, scaled to their own lattices. They're at 0 K, with one defect in a small periodic cell. Each migration barrier counts from the lowest state in its own cell, so an interface that binds the mover can have a higher one than the crystal and still carry more. A migration barrier leaves out the cost of forming the defect. Antisites weren't sought beside a guest, while one of the host's own defects stands for any small group that was found with that atom less or more. Guests weren't tried inside the liner or cap. This sort missed its lab check, of activation energies along wires' interfaces. Differences between liners or caps were off by 0.39 eV, or 128% of their measured size. Real liners and caps are often amorphous, and ours are crystals."], "members": [{"member": "coincidence interface of NiAl(110) with N-terminated wurtzite AlN(000-1)", "note": "For the Ni interstitial, at the interface: its highest hop along [1-10] moves 4 atoms at once, by 6.3 Å in all, in a cell only 8.1 Å wide, so its barrier may depend on that width. The clean interface already has Ni on a site of the crystal's Al (2.8 Å from the plane). Sites here are named by their atoms in the clean cell. So a guest or vacancy in such an atom's place is really on the other sublattice, and its binding includes that antisite's removal, while the other element in its place restores the crystal's order.", "r²SCAN": 1.15, "PBEsol": 1.25, "RPBE": 0.95}, {"member": "coincidence interface of NiAl(110) with O-terminated α-quartz SiO2(0001)", "note": "For the Ni interstitial, at the interface: the host can rebuild around it into a structure that is 0.36 eV lower in r²SCAN, at the relaxations' settings. That was set aside, so its forms here are only metastable, and a route through rebuilt ones might have a lower top. The clean interface already has Ni on sites of the crystal's Al (1.3 to 1.6 Å from the plane). Sites here are named by their atoms in the clean cell. So a guest or vacancy in such an atom's place is really on the other sublattice, and its binding includes that antisite's removal, while the other element in its place restores the crystal's order.", "r²SCAN": 1.56, "PBEsol": 1.88, "RPBE": 1.63}, {"member": "coincidence interface of NiAl(110) with Ru(0001)", "note": "For the Ni interstitial, at the interface: at its highest point along [001] the two sides have sheared by 0.4 Å, which one defect couldn't do to a wide interface, so that barrier may depend on the cell's width. For the Ni interstitial, at the interface: its route along [001] passes a form with an atom on another element's site, and such routes weren't sought systematically.", "r²SCAN": 0.91, "PBEsol": 0.91, "RPBE": 0.82}, {"member": "coincidence interface of NiAl(110) with Ta-terminated WC-type TaN(0001)", "r²SCAN": 1.19, "PBEsol": 1.22, "RPBE": 1.13}, {"member": "coincidence interface of NiAl(110) with bcc Ta(110)", "note": "For the Ni interstitial, at the interface: in this narrow cell it can travel through its periodic image, by a closed row of displaced atoms or by leaving a part of itself behind, which is no lone defect's route. Such forms, and the hops whose proposed paths do so, were set aside. ", "r²SCAN": 0.26, "PBEsol": 0.2, "RPBE": 0.24}], "agreement": {"margin": 0.05, "all methods": {"on_each_member's_sign": {"agree": 5, "disagree": 0}, "on_each_pair's_order": {"agree": 9, "disagree": 0, "too_close_to_tell": 1}}, "PBEsol against r²SCAN": {"on_each_member's_sign": {"agree": 5, "disagree": 0}, "on_each_pair's_order": {"agree": 9, "disagree": 0, "too_close_to_tell": 1}, "mean_difference": 0.078, "mean_absolute_difference_as_percent_of_the_mean_size": 10.1, "mean_absolute_difference_in_changes_between_members_as_percent_of_their_mean_size": 29.9}, "RPBE against r²SCAN": {"on_each_member's_sign": {"agree": 5, "disagree": 0}, "on_each_pair's_order": {"agree": 9, "disagree": 0, "too_close_to_tell": 1}, "mean_difference": -0.06, "mean_absolute_difference_as_percent_of_the_mean_size": 8.7, "mean_absolute_difference_in_changes_between_members_as_percent_of_their_mean_size": 21.2}}}, {"quantity": "activation energy of that mover's dilute flux in the easiest direction less the perfect crystal's, in eV (with the segregation energy counted)", "methods_and_checks": ["r²SCAN forms and saddles in the DFT code, from a learned potential's search, with the other methods as single points on those structures, scaled to their own lattices. They're at 0 K, with one defect in a small periodic cell. Each migration barrier counts from the lowest state in its own cell, so an interface that binds the mover can have a higher one than the crystal and still carry more. A migration barrier leaves out the cost of forming the defect. Antisites weren't sought beside a guest, while one of the host's own defects stands for any small group that was found with that atom less or more. Guests weren't tried inside the liner or cap. This sort missed its lab check, of activation energies along wires' interfaces. Differences between liners or caps were off by 0.39 eV, or 128% of their measured size. Real liners and caps are often amorphous, and ours are crystals."], "members": [{"member": "coincidence interface of NiAl(110) with N-terminated wurtzite AlN(000-1)", "note": "For the Ni interstitial, at the interface: its highest hop along [1-10] moves 4 atoms at once, by 6.3 Å in all, in a cell only 8.1 Å wide, so its barrier may depend on that width. The clean interface already has Ni on a site of the crystal's Al (2.8 Å from the plane). Sites here are named by their atoms in the clean cell. So a guest or vacancy in such an atom's place is really on the other sublattice, and its binding includes that antisite's removal, while the other element in its place restores the crystal's order.", "r²SCAN": -2.28, "PBEsol": -2.17, "RPBE": -2.08}, {"member": "coincidence interface of NiAl(110) with O-terminated α-quartz SiO2(0001)", "note": "For the Ni interstitial, at the interface: the host can rebuild around it into a structure that is 0.36 eV lower in r²SCAN, at the relaxations' settings. That was set aside, so its forms here are only metastable, and a route through rebuilt ones might have a lower top. The clean interface already has Ni on sites of the crystal's Al (1.3 to 1.6 Å from the plane). Sites here are named by their atoms in the clean cell. So a guest or vacancy in such an atom's place is really on the other sublattice, and its binding includes that antisite's removal, while the other element in its place restores the crystal's order.", "r²SCAN": -2.26, "PBEsol": -1.71, "RPBE": -1.81}, {"member": "coincidence interface of NiAl(110) with Ru(0001)", "note": "For the Ni interstitial, at the interface: at its highest point along [001] the two sides have sheared by 0.4 Å, which one defect couldn't do to a wide interface, so that barrier may depend on the cell's width. For the Ni interstitial, at the interface: its route along [001] passes a form with an atom on another element's site, and such routes weren't sought systematically.", "r²SCAN": -1.12, "PBEsol": -1.07, "RPBE": -1.02}, {"member": "coincidence interface of NiAl(110) with Ta-terminated WC-type TaN(0001)", "r²SCAN": -1.51, "PBEsol": -1.5, "RPBE": -1.41}, {"member": "coincidence interface of NiAl(110) with bcc Ta(110)", "note": "For the Ni interstitial, at the interface: in this narrow cell it can travel through its periodic image, by a closed row of displaced atoms or by leaving a part of itself behind, which is no lone defect's route. Such forms, and the hops whose proposed paths do so, were set aside. ", "r²SCAN": -2.88, "PBEsol": -2.95, "RPBE": -2.66}], "agreement": {"margin": 0.05, "all methods": {"on_each_member's_sign": {"agree": 5, "disagree": 0}, "on_each_pair's_order": {"agree": 9, "disagree": 0, "too_close_to_tell": 1}}, "PBEsol against r²SCAN": {"on_each_member's_sign": {"agree": 5, "disagree": 0}, "on_each_pair's_order": {"agree": 9, "disagree": 0, "too_close_to_tell": 1}, "mean_difference": 0.13, "mean_absolute_difference_as_percent_of_the_mean_size": 7.9, "mean_absolute_difference_in_changes_between_members_as_percent_of_their_mean_size": 31.2}, "RPBE against r²SCAN": {"on_each_member's_sign": {"agree": 5, "disagree": 0}, "on_each_pair's_order": {"agree": 9, "disagree": 0, "too_close_to_tell": 1}, "mean_difference": 0.214, "mean_absolute_difference_as_percent_of_the_mean_size": 10.6, "mean_absolute_difference_in_changes_between_members_as_percent_of_their_mean_size": 19.1}}}]}